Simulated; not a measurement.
{"material": "I4/mmm SrO₂(001) on Pbca HfO₂(001)", "family": "junctions of semiconductors and insulators", "design": {"substrate": "HfO2 Pbca", "film": "SrO2", "fit": 1}, "method": "One abrupt interface between two stoichiometric slabs in vacuum, at 0 K, with the film strained to the substrate. Indices are on the axes of each space group's standard setting. Each crystal was relaxed beforehand in r²SCAN+rVV10 in VASP. The learned potential PET-MAD ranked its faces and endings, and with D3 chose the arrangement, and but for magnetic metals and some other magnets set the film's thinning and inner displacements and each slab's far face, which DFT holds as they are. r²SCAN+rVV10 in our DFT code (PAW, 480 eV, dipole correction) relaxed up to 6 Å on each side of the interface, and the same atoms of each slab alone, for up to three pairs of endings. The values are those of the pair with the highest work of separation less the cost of its two cuts, which is the potential's less what the bare slabs gain in DFT. Band edges are those of the unstrained bulk crystals in HSE06, plus any spin–orbit shift from r²SCAN in VASP, lined up by the atoms' potentials in each slab's middle, and followed to the interface along any field there.", "check_against_measurements": {"summary": "The valence offsets were compared with published measurements on 103 pairs, whatever face was measured, and the conduction offsets on 40, many of them derived from measured gaps. They were 0.91 and 0.93 eV off (root mean square). Half of the valence offsets were within 0.38 eV, but 19 missed by over 1 eV, and the worst by 3.9 eV. Sorted afterwards, those with a face that is said to be made neutral by a partly filled plane, or with a warning of a field, did no better than predicting no change, and those with a gap of over 6 eV were about 1.2 eV off. The work and the dipole are unchecked. About a fifth of the library was added after this comparison: most of its magnets, ordered alloys and semimetals, every crystal of over 24 atoms, and those with Pr, Nd or a noble gas.", "properties": {"valence offset": {"bar": "missed, with a mean error in a change of 0.92 eV, against a bar of 0.35 and 1.76 for predicting no change", "least_change_taken_as_resolved": "0.95 eV"}, "conduction offset": {"bar": "missed, with a mean error in a change of 0.70 eV, against a bar of 0.35 and 1.42 for predicting no change", "least_change_taken_as_resolved": "0.95 eV"}}}, "known_limit": "Our DFT code often warns that a k-mesh, which is shifted off Γ, lacks the crystal's symmetry. For 107 bulk crystals with that warning, the HSE06 gaps were within 0.1 eV of VASP's. Its effect on the slabs is untested.", "warnings": ["Nothing tests how far the two crystals would react in time, or whether this interface could be grown. Other faces, endings or oxygen contents can give very different values."], "caution": "Some of these results are doubtful; see the notes after them.", "substrate": {"formula": "HfO2", "space_group": "Pbca", "lattice_lengths_A": [5.037, 9.968, 5.214], "face": "(001)", "cells_in_the_ending": 1, "outer_planes_before_relaxing": "O₂, O₂ at 0.6 Å, Hf₂ at 1.1 Å, Hf₂ at 1.4 Å (the cut goes through a plane of O₄, and leaves it partly filled, with O₂)", "on_the_relaxed_bare_face": "each element's outermost atom lies at a depth of 0.0 Å for O and 1.0 Å for Hf", "hse06_gap_eV": 6.01, "r2scan_rvv10_gap_without_spin_orbit_coupling_eV": 4.88, "spin_orbit_coupling_included": true, "bare_ionisation_energy_eV": 9.21, "bare_electron_affinity_eV": 3.2}, "film": {"formula": "SrO2", "space_group": "I4/mmm", "lattice_lengths_A": [3.532, 3.532, 6.64], "face": "(001)", "cells_in_the_ending": 1, "outer_planes_before_relaxing": "O, Sr at 0.7 Å, O at 1.5 Å", "on_the_relaxed_bare_face": "each element's outermost atom lies at a depth of 0.0 Å for O and 0.8 Å for Sr", "note": "The lattice lengths are the unstrained crystal's, and the bare levels the strained film's.", "hse06_gap_eV": 4.7, "r2scan_rvv10_gap_without_spin_orbit_coupling_eV": 3.46, "spin_orbit_coupling_included": true, "bare_ionisation_energy_eV": 6.0, "bare_electron_affinity_eV": 1.29}, "fit": "4 cells of SrO₂(001) on 1 of HfO₂(001), with [110] along [100], in 50.2 Å² and 156 atoms; the film is strained by +0.9% and −0.2% in the plane and +0.1% along its normal", "values": {"valence_offset_eV": 0.3, "conduction_offset_eV": -1.0, "work_of_separation_J_per_m2": 1.46, "shortest_distance_across_A": 2.19, "interface_dipole_eV": -2.91, "alignment": "straddling (type I), with the lower conduction edge in SrO₂ and the higher valence edge in SrO₂"}, "standard_errors": {}, "definitions": {"valence_offset_eV": "The film's valence edge less the substrate's.", "conduction_offset_eV": "The film's conduction edge less the substrate's.", "work_of_separation_J_per_m2": "The energy to part the interface into two relaxed slabs, with the film still strained.", "shortest_distance_across_A": "The shortest distance between an atom of the substrate and one of the film.", "interface_dipole_eV": "How far joining raises the film's levels against the substrate's, from where a common vacuum level puts them."}, "search": ["the learned potential PET-MAD, with D3's dispersion, relaxed 32 placings, and has a work of separation of 1.35 J/m² for this one", "HfO₂ ends, before relaxing and in one cell of its face, in O₂, O₂ at 0.6 Å, Hf₂ at 1.1 Å, Hf₂ at 1.4 Å (the cut goes through a plane of O₄, and leaves it partly filled, with O₂)", "SrO₂ ends, before relaxing and in one cell of its face, in O, Sr at 0.7 Å, O at 1.5 Å"], "other_endings": [], "bonding": "shortest distance across 2.19 Å (O–Hf, the film's atom first); contacts within 1.17 times their covalent radii and 0.7 Å of both atoms' shortest: O–Hf 8.0 per nm² at 2.19–2.45 Å, Sr–O 12.0 per nm² at 2.38–2.62 Å", "structure": {"cell_A": [[5.037, 0.0, 0.0], [0.0, 9.968, 0.0], [0.0, 0.0, 50.4]], "symbols": "O O O O Hf Hf Hf Hf O O O O O O O O Hf Hf Hf Hf O O O O O O O O Hf Hf Hf Hf O O O O O O O O Hf Hf Hf Hf O O O O O O O O Hf Hf Hf Hf O O O O O O O O Hf Hf Hf Hf O O O O O O O O Hf Hf Hf Hf O O O O O Sr O O Sr O O Sr O O Sr O O Sr O O Sr O O Sr O O Sr O O Sr O O Sr O O Sr O O Sr O O Sr O O Sr O O Sr O O Sr O O Sr O O Sr O O Sr O O Sr O O Sr O O Sr O O Sr O O Sr O", "substrate_atoms": 84, "positions_from_the_learned_potential_A": [[2.62, 4.96, 6.59], [4.93, 9.94, 6.59], [2.21, 7.79, 6.85], [0.31, 2.81, 6.85], [3.79, 3.78, 7.62], [3.77, 8.76, 7.62], [1.55, 6.2, 7.79], [0.97, 1.21, 7.79], [2.9, 2.09, 8.2], [4.66, 7.07, 8.2], [2.6, 4.78, 9.09], [4.96, 9.77, 9.09], [0.09, 4.8, 8.92], [2.43, 9.78, 8.92], [0.43, 2.19, 9.55], [2.1, 7.17, 9.55], [3.87, 6.12, 10.07], [3.69, 1.14, 10.07], [1.3, 3.84, 10.45], [1.22, 8.82, 10.45], [4.45, 7.86, 10.95], [3.11, 2.87, 10.95], [0.05, 5.19, 11.5], [2.47, 0.21, 11.5], [2.57, 5.25, 11.67], [4.99, 0.27, 11.67], [1.86, 7.89, 12.25], [0.66, 2.9, 12.25], [3.81, 3.84, 12.71], [3.75, 8.82, 12.71], [1.23, 6.13, 13.07], [1.29, 1.15, 13.07], [3.18, 2.08, 13.54], [4.37, 7.07, 13.54], [2.51, 4.75, 14.13], [0.01, 9.73, 14.13], [5.02, 4.75, 14.26], [2.53, 9.73, 14.26], [0.66, 2.08, 14.85], [1.86, 7.07, 14.85], [3.75, 6.13, 15.31], [3.81, 1.15, 15.31], [1.29, 3.84, 15.68], [1.23, 8.82, 15.68], [4.37, 7.89, 16.14], [3.18, 2.9, 16.14], [0.01, 5.22, 16.74], [2.51, 0.23, 16.74], [2.53, 5.22, 16.86], [5.02, 0.23, 16.86], [1.86, 7.89, 17.46], [0.66, 2.9, 17.46], [3.81, 3.84, 17.92], [3.75, 8.82, 17.92], [1.23, 6.13, 18.29], [1.29, 1.15, 18.29], [3.18, 2.08, 18.75], [4.37, 7.07, 18.75], [2.48, 4.74, 19.33], [0.03, 9.72, 19.33], [5.01, 4.77, 19.5], [2.54, 9.75, 19.5], [0.63, 2.1, 20.06], [1.89, 7.08, 20.06], [3.74, 6.13, 20.54], [3.81, 1.15, 20.55], [1.24, 3.83, 20.92], [1.28, 8.82, 20.92], [4.48, 7.84, 21.37], [3.08, 2.86, 21.37], [5.0, 5.16, 22.04], [2.56, 0.17, 22.04], [2.48, 5.22, 21.97], [0.04, 0.24, 21.97], [1.95, 7.88, 22.78], [0.56, 2.9, 22.78], [3.62, 3.82, 23.21], [3.93, 8.8, 23.21], [1.2, 6.17, 23.43], [1.31, 1.18, 23.43], [3.09, 2.02, 23.88], [4.46, 7.0, 23.89], [2.35, 4.87, 24.44], [0.16, 9.86, 24.44], [1.25, 9.01, 43.81], [3.77, 9.01, 43.01], [1.25, 9.01, 42.3], [3.76, 9.02, 40.47], [1.25, 9.02, 39.72], [3.78, 9.02, 38.98], [1.26, 9.02, 37.15], [3.78, 9.02, 36.4], [1.26, 9.02, 35.65], [3.78, 9.02, 33.83], [1.26, 9.02, 33.08], [3.78, 9.02, 32.33], [1.26, 9.02, 30.5], [3.75, 9.02, 29.86], [1.2, 9.03, 29.02], [3.58, 8.97, 26.48], [1.08, 9.0, 26.57], [2.91, 8.95, 25.14], [1.25, 4.03, 43.81], [3.77, 4.03, 43.01], [1.25, 4.03, 42.3], [3.76, 4.04, 40.47], [1.25, 4.03, 39.72], [3.78, 4.03, 38.98], [1.26, 4.03, 37.15], [3.78, 4.03, 36.4], [1.26, 4.03, 35.65], [3.78, 4.03, 33.83], [1.26, 4.03, 33.08], [3.78, 4.03, 32.33], [1.26, 4.03, 30.5], [3.8, 4.03, 29.86], [1.31, 4.04, 29.02], [3.96, 3.98, 26.49], [1.43, 4.03, 26.57], [4.63, 3.97, 25.14], [3.77, 1.53, 43.81], [1.25, 1.54, 43.01], [3.77, 1.54, 42.3], [1.24, 1.55, 40.47], [3.77, 1.54, 39.72], [1.26, 1.54, 38.98], [3.78, 1.54, 37.15], [1.26, 1.54, 36.4], [3.78, 1.54, 35.65], [1.26, 1.54, 33.83], [3.78, 1.54, 33.08], [1.26, 1.54, 32.33], [3.78, 1.54, 30.5], [1.26, 1.55, 29.7], [3.77, 1.54, 28.99], [1.08, 1.48, 27.14], [3.9, 1.47, 26.06], [1.53, 1.77, 25.74], [3.77, 6.52, 43.81], [1.25, 6.52, 43.01], [3.77, 6.52, 42.3], [1.24, 6.53, 40.47], [3.77, 6.53, 39.72], [1.26, 6.52, 38.98], [3.78, 6.52, 37.15], [1.26, 6.53, 36.4], [3.78, 6.52, 35.65], [1.26, 6.52, 33.83], [3.78, 6.53, 33.08], [1.26, 6.52, 32.33], [3.78, 6.52, 30.5], [1.25, 6.53, 29.71], [3.77, 6.53, 29.0], [1.44, 6.47, 27.17], [3.64, 6.45, 26.06], [0.98, 6.73, 25.76]], "relaxed_positions_A": [[2.62, 4.96, 6.59], [4.93, 9.94, 6.59], [2.21, 7.79, 6.85], [0.31, 2.81, 6.85], [3.79, 3.78, 7.62], [3.77, 8.76, 7.62], [1.55, 6.2, 7.79], [0.97, 1.21, 7.79], [2.9, 2.09, 8.2], [4.66, 7.07, 8.2], [2.6, 4.78, 9.09], [4.96, 9.77, 9.09], [0.09, 4.8, 8.92], [2.43, 9.78, 8.92], [0.43, 2.19, 9.55], [2.1, 7.17, 9.55], [3.87, 6.12, 10.07], [3.69, 1.14, 10.07], [1.3, 3.84, 10.45], [1.22, 8.82, 10.45], [4.45, 7.86, 10.95], [3.11, 2.87, 10.95], [0.05, 5.19, 11.5], [2.47, 0.21, 11.5], [2.57, 5.25, 11.67], [4.99, 0.27, 11.67], [1.86, 7.89, 12.25], [0.66, 2.9, 12.25], [3.81, 3.84, 12.71], [3.75, 8.82, 12.71], [1.23, 6.13, 13.07], [1.29, 1.15, 13.07], [3.18, 2.08, 13.54], [4.37, 7.07, 13.54], [2.51, 4.75, 14.13], [0.01, 9.73, 14.13], [5.02, 4.75, 14.26], [2.53, 9.73, 14.26], [0.66, 2.08, 14.85], [1.86, 7.07, 14.85], [3.75, 6.13, 15.31], [3.81, 1.15, 15.31], [1.29, 3.84, 15.68], [1.23, 8.82, 15.68], [4.37, 7.89, 16.14], [3.18, 2.9, 16.14], [0.01, 5.22, 16.74], [2.51, 0.23, 16.74], [2.53, 5.22, 16.86], [5.02, 0.23, 16.86], [1.86, 7.89, 17.46], [0.66, 2.9, 17.46], [3.81, 3.84, 17.92], [3.75, 8.82, 17.92], [1.23, 6.13, 18.29], [1.29, 1.15, 18.29], [3.18, 2.08, 18.75], [4.37, 7.07, 18.75], [2.48, 4.73, 19.34], [0.04, 9.71, 19.34], [5.01, 4.76, 19.5], [2.55, 9.75, 19.5], [0.63, 2.09, 20.07], [1.89, 7.08, 20.07], [3.74, 6.13, 20.54], [3.81, 1.15, 20.55], [1.24, 3.84, 20.91], [1.28, 8.82, 20.91], [4.48, 7.84, 21.38], [3.08, 2.86, 21.38], [4.99, 5.16, 22.04], [2.56, 0.17, 22.04], [2.47, 5.22, 21.97], [0.05, 0.24, 21.97], [1.97, 7.89, 22.78], [0.55, 2.91, 22.78], [3.62, 3.81, 23.21], [3.94, 8.8, 23.21], [1.21, 6.17, 23.41], [1.31, 1.19, 23.42], [3.08, 2.02, 23.88], [4.48, 7.0, 23.89], [2.33, 4.87, 24.44], [0.18, 9.86, 24.44], [1.25, 9.02, 43.8], [3.77, 9.02, 43.0], [1.25, 9.02, 42.29], [3.76, 9.03, 40.45], [1.25, 9.02, 39.7], [3.78, 9.02, 38.96], [1.26, 9.02, 37.14], [3.78, 9.02, 36.39], [1.26, 9.02, 35.64], [3.78, 9.02, 33.81], [1.26, 9.02, 33.06], [3.78, 9.02, 32.31], [1.26, 9.02, 30.49], [3.74, 9.02, 29.83], [1.19, 9.03, 29.01], [3.6, 8.98, 26.51], [1.09, 9.01, 26.57], [2.94, 8.93, 25.16], [1.25, 4.03, 43.8], [3.77, 4.03, 43.0], [1.25, 4.03, 42.29], [3.76, 4.04, 40.45], [1.25, 4.04, 39.7], [3.78, 4.04, 38.96], [1.26, 4.04, 37.14], [3.78, 4.04, 36.39], [1.26, 4.04, 35.64], [3.78, 4.04, 33.81], [1.26, 4.04, 33.06], [3.78, 4.04, 32.31], [1.26, 4.04, 30.49], [3.8, 4.04, 29.83], [1.32, 4.04, 29.01], [3.95, 4.0, 26.51], [1.42, 4.04, 26.57], [4.6, 3.95, 25.16], [3.77, 1.54, 43.8], [1.25, 1.54, 43.0], [3.77, 1.54, 42.29], [1.25, 1.55, 40.45], [3.77, 1.55, 39.7], [1.26, 1.55, 38.96], [3.78, 1.55, 37.14], [1.26, 1.55, 36.39], [3.78, 1.55, 35.64], [1.26, 1.55, 33.81], [3.78, 1.55, 33.06], [1.26, 1.55, 32.31], [3.78, 1.55, 30.49], [1.26, 1.55, 29.67], [3.76, 1.54, 28.99], [1.07, 1.5, 27.17], [3.91, 1.48, 26.05], [1.54, 1.75, 25.77], [3.77, 6.52, 43.8], [1.25, 6.53, 43.0], [3.77, 6.53, 42.29], [1.25, 6.53, 40.45], [3.77, 6.53, 39.7], [1.26, 6.53, 38.96], [3.78, 6.53, 37.14], [1.26, 6.53, 36.39], [3.78, 6.53, 35.64], [1.26, 6.53, 33.81], [3.78, 6.53, 33.06], [1.26, 6.53, 32.31], [3.78, 6.53, 30.49], [1.25, 6.54, 29.67], [3.79, 6.53, 28.99], [1.45, 6.49, 27.18], [3.64, 6.47, 26.05], [0.97, 6.72, 25.78]], "largest_force_eV_per_A": 0.023}, "notes_on_the_results": {"warnings": ["HfO₂'s bare levels, and so the dipole, are those of its partly filled plane, and may be far from a real surface's. So may the line-up, where the crystals hardly bond."]}, "run_times": ["structure search with the learned potential PET-MAD and D3 (156 atoms): 451 s on 16 vCPUs (AMD EPYC).", "r²SCAN+rVV10 potentials and edges of a bulk crystal in our DFT code, 2 runs (3 to 24 atoms): 7 to 12 s each on 16 vCPUs (Intel Xeon).", "HSE06 band edges of a bulk crystal in our DFT code (24 atoms): 25 s on 60 vCPUs (AMD EPYC).", "HSE06 band edges of a bulk crystal in our DFT code (3 atoms): 8 s on 16 vCPUs (Intel Xeon).", "r²SCAN+rVV10 relaxation of a slab in our DFT code, 3 runs (72 to 156 atoms): 35 to 1,940 s each on 16 vCPUs (AMD EPYC, Intel Xeon).", "r²SCAN+rVV10 single point of a slab in our DFT code, 3 runs (72 to 156 atoms): 14 to 487 s each on 16 vCPUs (AMD EPYC, Intel Xeon)."]}